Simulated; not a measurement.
{"series": "Wet etching by H₃O⁺ (hydrolysis), with 3 further water molecules: PO(OH)₂ bound to a bridge", "what_changes": "the group that leaves", "about": "These values are gathered from the members' own records, and the series may have further members that aren't given here. A pair of members is compared in the methods that have both. The methods disagree on it if two put it in opposite orders, each by more than any stated margin, and it's otherwise too close to tell if one is within that margin. Signs are counted likewise. A percentage is null where the mean size is within the margin. Agreement between methods doesn't show that they're right.", "quantities": [{"quantity": "the free-energy barrier at 25 °C, in kJ/mol, as the largest rise from the separate reactants, their complex or an intermediate", "methods_and_checks": ["Each cluster is a free molecule, whose name gives the bond that breaks after a dash, or as atoms 1 and 2 of its SMILES, and one step's rate isn't a film's etch rate. The functionals' values are def2-TZVPD single points by PySCF 2.15.1, in SMD water unless another continuum is named, on B3LYP-D4's structures, which a learned potential proposed, and with B3LYP-D4's vibrations. Any CCSD(T) is Psi4 1.11's DLPNO, with MP2's correction to the basis limit and ωB97M-V's solvation. The separate reactants are the cluster alone, and the etchant with its waters, each at 1 mol/L but for water, which is pure. Every method's barrier is along the path whose top is the lowest found by ωB97M-V, though it may start from a minimum beside that path, and every method's highest free energy is on that same path, which needn't be the lowest by the other methods. These calculations missed their check against measurements. ωB97M-V's barriers are 13 kJ/mol (17%) off on average for molecules in water, and order 49 of 53 clearly different pairs rightly, but its differences are about as far off as the measured ones are large. Against films' etch rates it's 27 kJ/mol (30%) off for Si, Ge and their compounds, and 44 (54%) too low for metals' oxides. It orders only 24 of 35 clear pairs of films rightly, and wrongly makes nitride faster than silica in dilute HF, and Ge slower than Si in H₂O₂.", "H₃O⁺ has to stay beside the bond, and one of its own few waters attacks, so its barrier is probably higher than in a bath. ", "Water's own path also runs in such a bath, so a barrier above water's doesn't mean that this etchant slows the step."], "members": [{"member": "PO(OH)₂–OSi(OH)₃", "note": "Associative.", "PBE0-D3(BJ)": 117.8, "r²SCAN-D4": 111.5, "LC-ωPBE-D3(BJ)": 124.4, "ωB97M-V in C-PCM": 120.4}, {"member": "PO(OH)₂–OPO(OH)₂", "note": "Associative.", "PBE0-D3(BJ)": 89.9, "r²SCAN-D4": 86.8, "LC-ωPBE-D3(BJ)": 83.5, "CCSD(T)": 89.9, "ωB97M-V in C-PCM": 78.5}]}, {"quantity": "the path's highest free energy above the separate reactants at 25 °C, in kJ/mol", "methods_and_checks": ["Each cluster is a free molecule, whose name gives the bond that breaks after a dash, or as atoms 1 and 2 of its SMILES, and one step's rate isn't a film's etch rate. The functionals' values are def2-TZVPD single points by PySCF 2.15.1, in SMD water unless another continuum is named, on B3LYP-D4's structures, which a learned potential proposed, and with B3LYP-D4's vibrations. Any CCSD(T) is Psi4 1.11's DLPNO, with MP2's correction to the basis limit and ωB97M-V's solvation. The separate reactants are the cluster alone, and the etchant with its waters, each at 1 mol/L but for water, which is pure. Every method's barrier is along the path whose top is the lowest found by ωB97M-V, though it may start from a minimum beside that path, and every method's highest free energy is on that same path, which needn't be the lowest by the other methods. These calculations missed their check against measurements. ωB97M-V's barriers are 13 kJ/mol (17%) off on average for molecules in water, and order 49 of 53 clearly different pairs rightly, but its differences are about as far off as the measured ones are large. Against films' etch rates it's 27 kJ/mol (30%) off for Si, Ge and their compounds, and 44 (54%) too low for metals' oxides. It orders only 24 of 35 clear pairs of films rightly, and wrongly makes nitride faster than silica in dilute HF, and Ge slower than Si in H₂O₂.", "H₃O⁺ has to stay beside the bond, and one of its own few waters attacks, so its barrier is probably higher than in a bath. ", "Water's own path also runs in such a bath, so a barrier above water's doesn't mean that this etchant slows the step."], "members": [{"member": "PO(OH)₂–OSi(OH)₃", "PBE0-D3(BJ)": 117.8, "r²SCAN-D4": 111.5, "LC-ωPBE-D3(BJ)": 124.4, "ωB97M-V in C-PCM": 120.4}, {"member": "PO(OH)₂–OPO(OH)₂", "PBE0-D3(BJ)": 71.5, "r²SCAN-D4": 68.6, "LC-ωPBE-D3(BJ)": 74.3, "CCSD(T)": 85.7, "ωB97M-V in C-PCM": 78.5}]}]}